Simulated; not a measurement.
{"formula": "ZrSn3F10", "space_group": "Cmcm", "property": "infrared spectrum", "method": {"name": "r²SCAN, from the harmonic vibrations at Γ and the Born charges", "program": "dft", "known_error": "In our tests of r²SCAN on 200 measured infrared and Raman lines of 41 crystals, half of the frequencies were within 1.6% and nine in ten within 7%, soft ones worst, but no intensity was compared with a measurement."}, "notes": ["By symmetry, the optical modes are 12Ag + 12B1g + 8B2g + 10B3g, seen in Raman spectra alone; 10B1u + 12B2u + 10B3u, seen in infrared spectra alone; and 7Au, seen in neither.", "Only a few kinds of bond are examined in naming a mode's motion, so it may also stretch others.", "The lines are at their harmonic, transverse frequencies, and a negative one is imaginary. Stability away from Γ wasn't calculated. Intensities are areas, averaged over directions and for a mole of the formula as it's written. A relative one has the largest as 100, and is null where symmetry forbids the line. Brackets give the direction of the field that is absorbed. Only the main shares of the kinetic energy are given.", "The values leave out spin–orbit coupling.", "The remaining notes are on the crystal's structure and ground state.", "The gap of a halide in r²SCAN is typically 25 to 35% too narrow, by our tests."], "caution": "Some of these results are doubtful; see the notes after them.", "values": {"infrared_active_lines": 32, "strongest_line_cm-1": null, "as_calculated_for_the_unstable_structure": {"strongest_line_cm-1": 479, "its_intensity_km_per_mol": 599, "total_intensity_km_per_mol": 5447, "highest_polar_longitudinal_frequency_cm-1": 591, "lines": [{"frequency_cm-1": -55, "symmetry": "Au", "relative_intensity": null, "raman_active": false, "kinetic_energy": "F 89%"}, {"frequency_cm-1": -44, "symmetry": "B2g", "relative_intensity": null, "raman_active": true, "kinetic_energy": "F 96%"}, {"frequency_cm-1": -42, "symmetry": "B1u (∥ c)", "relative_intensity": 5, "raman_active": false, "kinetic_energy": "F 91%"}, {"frequency_cm-1": -26, "symmetry": "B1g", "relative_intensity": null, "raman_active": true, "kinetic_energy": "Sn 47%, F 40%"}, {"frequency_cm-1": 20, "symmetry": "B3g", "relative_intensity": null, "raman_active": true, "kinetic_energy": "F 48%, Sn 33%, Zr 19%"}, {"frequency_cm-1": 41, "symmetry": "B2g", "relative_intensity": null, "raman_active": true, "kinetic_energy": "Sn 91%"}, {"frequency_cm-1": 42, "symmetry": "B1g", "relative_intensity": null, "raman_active": true, "kinetic_energy": "Sn 80%, F 20%"}, {"frequency_cm-1": 46, "symmetry": "B1u (∥ c)", "relative_intensity": 52, "raman_active": false, "kinetic_energy": "Sn 60%, F 32%"}, {"frequency_cm-1": 55, "symmetry": "B3u (∥ a)", "relative_intensity": 44, "raman_active": false, "kinetic_energy": "Sn 44%, F 43%"}, {"frequency_cm-1": 57, "symmetry": "Ag", "relative_intensity": null, "raman_active": true, "kinetic_energy": "Sn 78%"}, {"frequency_cm-1": 60, "symmetry": "B2u (∥ b)", "relative_intensity": 4, "raman_active": false, "kinetic_energy": "Sn 95%"}, {"frequency_cm-1": 67, "symmetry": "B1g", "relative_intensity": null, "raman_active": true, "kinetic_energy": "Sn 55%, F 32%"}, {"frequency_cm-1": 74, "symmetry": "B1g", "relative_intensity": null, "raman_active": true, "kinetic_energy": "Sn 84%, F 16%"}, {"frequency_cm-1": 81, "symmetry": "Au", "relative_intensity": null, "raman_active": false, "kinetic_energy": "F 75%, Sn 25%"}, {"frequency_cm-1": 86, "symmetry": "B3g", "relative_intensity": null, "raman_active": true, "kinetic_energy": "F 59%, Sn 39%"}, {"frequency_cm-1": 89, "symmetry": "B3u (∥ a)", "relative_intensity": 19, "raman_active": false, "kinetic_energy": "Sn 87%"}, {"frequency_cm-1": 91, "symmetry": "Ag", "relative_intensity": null, "raman_active": true, "kinetic_energy": "Sn 86%"}, {"frequency_cm-1": 99, "symmetry": "B2u (∥ b)", "relative_intensity": 19, "raman_active": false, "kinetic_energy": "F 48%, Sn 42%"}, {"frequency_cm-1": 101, "symmetry": "Ag", "relative_intensity": null, "raman_active": true, "kinetic_energy": "Sn 70%, F 21%"}, {"frequency_cm-1": 102, "symmetry": "B2g", "relative_intensity": null, "raman_active": true, "kinetic_energy": "F 100%"}, {"frequency_cm-1": 104, "symmetry": "B1u (∥ c)", "relative_intensity": 86, "raman_active": false, "kinetic_energy": "Sn 60%, F 40%"}, {"frequency_cm-1": 110, "symmetry": "B3g", "relative_intensity": null, "raman_active": true, "kinetic_energy": "Sn 57%, F 42%"}, {"frequency_cm-1": 111, "symmetry": "B3u (∥ a)", "relative_intensity": 3, "raman_active": false, "kinetic_energy": "Sn 58%, F 31%"}, {"frequency_cm-1": 111, "symmetry": "B2u (∥ b)", "relative_intensity": 16, "raman_active": false, "kinetic_energy": "Sn 76%, F 24%"}, {"frequency_cm-1": 131, "symmetry": "B3g", "relative_intensity": null, "raman_active": true, "kinetic_energy": "F 46%, Sn 46%"}, {"frequency_cm-1": 134, "symmetry": "B1g", "relative_intensity": null, "raman_active": true, "kinetic_energy": "F 73%, Sn 17%"}, {"frequency_cm-1": 146, "symmetry": "Au", "relative_intensity": null, "raman_active": false, "kinetic_energy": "Sn 55%, F 45%"}, {"frequency_cm-1": 155, "symmetry": "Ag", "relative_intensity": null, "raman_active": true, "kinetic_energy": "F 54%, Zr 25%, Sn 21%"}, {"frequency_cm-1": 159, "symmetry": "B3u (∥ a)", "relative_intensity": 24, "raman_active": false, "kinetic_energy": "F 74%, Sn 26%"}, {"frequency_cm-1": 165, "symmetry": "B1u (∥ c)", "relative_intensity": 1, "raman_active": false, "kinetic_energy": "F 98%"}, {"frequency_cm-1": 166, "symmetry": "B2g", "relative_intensity": null, "raman_active": true, "kinetic_energy": "F 99%"}, {"frequency_cm-1": 177, "symmetry": "B2u (∥ b)", "relative_intensity": 0, "raman_active": false, "kinetic_energy": "F 78%"}, {"frequency_cm-1": 185, "symmetry": "B3u (∥ a)", "relative_intensity": 25, "raman_active": false, "kinetic_energy": "F 95%"}, {"frequency_cm-1": 185, "symmetry": "Ag", "relative_intensity": null, "raman_active": true, "kinetic_energy": "F 93%"}, {"frequency_cm-1": 194, "symmetry": "B1g", "relative_intensity": null, "raman_active": true, "kinetic_energy": "F 79%, Zr 18%"}, {"frequency_cm-1": 195, "symmetry": "B2u (∥ b)", "relative_intensity": 95, "raman_active": false, "kinetic_energy": "F 89%"}, {"frequency_cm-1": 196, "symmetry": "B2g", "relative_intensity": null, "raman_active": true, "kinetic_energy": "F 100%"}, {"frequency_cm-1": 196, "symmetry": "Au", "relative_intensity": null, "raman_active": false, "kinetic_energy": "F 100%"}, {"frequency_cm-1": 203, "symmetry": "B1u (∥ c)", "relative_intensity": 78, "raman_active": false, "kinetic_energy": "F 73%, Zr 20%"}, {"frequency_cm-1": 207, "symmetry": "B3g", "relative_intensity": null, "raman_active": true, "kinetic_energy": "F 85%"}, {"frequency_cm-1": 215, "symmetry": "B1g", "relative_intensity": null, "raman_active": true, "kinetic_energy": "F 100%"}, {"frequency_cm-1": 230, "symmetry": "B1u (∥ c)", "relative_intensity": 45, "raman_active": false, "kinetic_energy": "F 97%"}, {"frequency_cm-1": 232, "symmetry": "B2g", "relative_intensity": null, "raman_active": true, "kinetic_energy": "F 98%"}, {"frequency_cm-1": 235, "symmetry": "Ag", "relative_intensity": null, "raman_active": true, "kinetic_energy": "F 57%, Sn 22%, Zr 21%"}, {"frequency_cm-1": 239, "symmetry": "B1u (∥ c)", "relative_intensity": 2, "raman_active": false, "kinetic_energy": "F 91%"}, {"frequency_cm-1": 239, "symmetry": "B1g", "relative_intensity": null, "raman_active": true, "kinetic_energy": "F 87%"}, {"frequency_cm-1": 240, "symmetry": "Au", "relative_intensity": null, "raman_active": false, "kinetic_energy": "F 93%"}, {"frequency_cm-1": 242, "symmetry": "B3g", "relative_intensity": null, "raman_active": true, "kinetic_energy": "F 88%"}, {"frequency_cm-1": 243, "symmetry": "B2u (∥ b)", "relative_intensity": 30, "raman_active": false, "kinetic_energy": "F 86%"}, {"frequency_cm-1": 255, "symmetry": "B3u (∥ a)", "relative_intensity": 71, "raman_active": false, "kinetic_energy": "F 68%, Sn 19%"}, {"frequency_cm-1": 264, "symmetry": "B2u (∥ b)", "relative_intensity": 7, "raman_active": false, "kinetic_energy": "F 62%, Zr 33%"}, {"frequency_cm-1": 268, "symmetry": "Ag", "relative_intensity": null, "raman_active": true, "kinetic_energy": "F 84%"}, {"frequency_cm-1": 272, "symmetry": "B3g", "relative_intensity": null, "raman_active": true, "kinetic_energy": "F 62%, Zr 29%"}, {"frequency_cm-1": 273, "symmetry": "B2g", "relative_intensity": null, "raman_active": true, "kinetic_energy": "F 99%"}, {"frequency_cm-1": 277, "symmetry": "B1g", "relative_intensity": null, "raman_active": true, "kinetic_energy": "F 92%"}, {"frequency_cm-1": 278, "symmetry": "Au", "relative_intensity": null, "raman_active": false, "kinetic_energy": "F 99%"}, {"frequency_cm-1": 280, "symmetry": "B1u (∥ c)", "relative_intensity": 5, "raman_active": false, "kinetic_energy": "F 76%, Zr 22%"}, {"frequency_cm-1": 288, "symmetry": "B3g", "relative_intensity": null, "raman_active": true, "kinetic_energy": "F 98%"}, {"frequency_cm-1": 289, "symmetry": "B1g", "relative_intensity": null, "raman_active": true, "kinetic_energy": "F 98%", "motion": "stretches Zr–F"}, {"frequency_cm-1": 291, "symmetry": "B3u (∥ a)", "relative_intensity": 0, "raman_active": false, "kinetic_energy": "F 97%"}, {"frequency_cm-1": 307, "symmetry": "Ag", "relative_intensity": null, "raman_active": true, "kinetic_energy": "F 91%"}, {"frequency_cm-1": 320, "symmetry": "B2u (∥ b)", "relative_intensity": 18, "raman_active": false, "kinetic_energy": "F 95%"}, {"frequency_cm-1": 323, "symmetry": "B3u (∥ a)", "relative_intensity": 0, "raman_active": false, "kinetic_energy": "F 93%"}, {"frequency_cm-1": 328, "symmetry": "B3u (∥ a)", "relative_intensity": 46, "raman_active": false, "kinetic_energy": "F 64%, Zr 31%", "motion": "stretches Zr–F"}, {"frequency_cm-1": 331, "symmetry": "Au", "relative_intensity": null, "raman_active": false, "kinetic_energy": "F 99%"}, {"frequency_cm-1": 336, "symmetry": "B2g", "relative_intensity": null, "raman_active": true, "kinetic_energy": "F 100%"}, {"frequency_cm-1": 361, "symmetry": "B2u (∥ b)", "relative_intensity": 37, "raman_active": false, "kinetic_energy": "F 97%"}, {"frequency_cm-1": 367, "symmetry": "B2u (∥ b)", "relative_intensity": 37, "raman_active": false, "kinetic_energy": "F 98%", "motion": "stretches Zr–F"}, {"frequency_cm-1": 369, "symmetry": "B1g", "relative_intensity": null, "raman_active": true, "kinetic_energy": "F 78%, Zr 19%", "motion": "stretches Zr–F"}, {"frequency_cm-1": 372, "symmetry": "Ag", "relative_intensity": null, "raman_active": true, "kinetic_energy": "F 99%"}, {"frequency_cm-1": 372, "symmetry": "B1u (∥ c)", "relative_intensity": 0, "raman_active": false, "kinetic_energy": "F 99%", "motion": "stretches Zr–F"}, {"frequency_cm-1": 376, "symmetry": "B3g", "relative_intensity": null, "raman_active": true, "kinetic_energy": "F 99%"}, {"frequency_cm-1": 384, "symmetry": "B3u (∥ a)", "relative_intensity": 19, "raman_active": false, "kinetic_energy": "F 93%", "motion": "stretches Zr–F"}, {"frequency_cm-1": 388, "symmetry": "Ag", "relative_intensity": null, "raman_active": true, "kinetic_energy": "F 96%"}, {"frequency_cm-1": 409, "symmetry": "B1g", "relative_intensity": null, "raman_active": true, "kinetic_energy": "F 84%"}, {"frequency_cm-1": 430, "symmetry": "B2u (∥ b)", "relative_intensity": 6, "raman_active": false, "kinetic_energy": "F 91%", "motion": "stretches Zr–F"}, {"frequency_cm-1": 437, "symmetry": "Ag", "relative_intensity": null, "raman_active": true, "kinetic_energy": "F 85%", "motion": "stretches Zr–F"}, {"frequency_cm-1": 479, "symmetry": "B1u (∥ c)", "relative_intensity": 100, "raman_active": false, "kinetic_energy": "F 74%, Zr 26%", "motion": "stretches Zr–F"}, {"frequency_cm-1": 494, "symmetry": "B3g", "relative_intensity": null, "raman_active": true, "kinetic_energy": "F 73%, Zr 26%", "motion": "stretches Zr–F"}, {"frequency_cm-1": 578, "symmetry": "Ag", "relative_intensity": null, "raman_active": true, "kinetic_energy": "F 95%", "motion": "stretches Zr–F"}, {"frequency_cm-1": 580, "symmetry": "B2u (∥ b)", "relative_intensity": 14, "raman_active": false, "kinetic_energy": "F 96%", "motion": "stretches Zr–F"}]}}, "structure": {"cell": {"a": 11.414, "b": 12.506, "c": 5.846}, "sites": [["Zr", "4c", 0, 0.1822, 0.25], ["Sn", "4c", 0, 0.6359, 0.25], ["Sn", "8g", 0.2173, 0.9127, 0.25], ["F", "8e", 0.3292, 0, 0], ["F", "8f", 0, 0.1008, 0.5426], ["F", "8g", 0.1582, 0.0861, 0.25], ["F", "16h", 0.109, 0.2804, 0.0284]], "relaxed_in": "r²SCAN", "starting_structure": "a guess, made by putting other elements into another crystal's structure, and relaxing or resizing it with learned potentials"}, "ground_state": {"method": "r²SCAN", "program": "dft", "energy_above_hull_meV_per_atom": 68, "magnetic_order": "none"}, "notes_on_the_results": {"notes": ["The second strongest line, at 195 cm⁻¹, is 95% as strong as the strongest, so a small error could make them change places. No line or strength counts as a value, since the structure is unstable.", "The Born charges, as means over directions and each element's atoms, are 5.06 for Zr, 3.20 for Sn and −1.47 for F. A line's dipole needn't follow from the mean Born charges, since their principal values run from 4.13 to 5.99 for Zr and from −2.48 to −0.73 for F.", "An imaginary frequency means that in r²SCAN the crystal would distort along that vibration. Moving the atoms along the vibration at 55i cm⁻¹ would lower the space group to C222_1."]}, "run_times": {"this_property": ["r²SCAN DFPT Γ-point phonons, permittivity and Born charges with their ground state (28 atoms, 24 k-points, further k-points of its own for the field's response): 99 s on 16 vCPUs (Intel Xeon)."]}}